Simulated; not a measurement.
{"property": "local vibrational modes of a defect", "host": "orthorhombic Si₂N₂O", "formula": "Si2N2O", "defect": "P on a site of Si", "symbol": "P_Si", "charge": "+1", "space_group_of_the_host": "Cmc2_1", "series": ["Local modes of an atom on a site of Si in orthorhombic Si₂N₂O", "Local modes of P_Si in orthorhombic Si₂N₂O, by charge", "Local modes of P_Si(+1) across hosts"], "method": "Every value is calculated by DFT, and not measured, in the plane-wave PAW program VASP 6.6.1, and is in the meta-GGA r²SCAN unless it's under another method's name. The cell has 80 sites, on the lattice of r²SCAN in our DFT code, with one mean-value k-point, a cutoff of 500 eV and the PAW files N_GW_new, O_GW_new, P_GW and Si. Its charge has a uniform background, and its forces no correction for that. Each run began with a rough one in PBEsol, from neutral atoms, whose mismatch in charge can set off a BRMIX warning there. The form and spin that it starts from were the lowest at this charge in HSE06, in a search of many sites, shapes and spins in our DFT code, on an earlier build, in which this charge is stable for some Fermi levels. That leaves out states whose carrier spreads into the host's bands. Such a search misses a lower form in about 4% of cases. r²SCAN relaxed that start, and moved the light atom (P#1) by ±0.02 Å along three axes. The other force constants began as the perfect supercell's in r²SCAN, with guessed springs for new bonds. Those that a local mode needs were then calculated, by further moves along it, until at least 95% of it lay along calculated moves. That analysis is by our own code. To compare methods, the screened hybrid HSE06 and the GGAs PBEsol and RPBE were each set to relax the defect in that cell, and to move one light atom there along its stiffest axis. All keep that one lattice. Each method's own would change its values. There is no dispersion term, spin–orbit coupling, temperature or zero-point expansion of the lattice.", "lab_check": "For modes of heavier atoms, r²SCAN passed a check against 45 measured lines in semiconductors, with none in an oxide. It found no mode for one. Its harmonic values of the rest were 2.0% off on average and 9% at worst, and its changes between defects in one host were 8% off, with the right sign in 269 of the 270 that were over 3%. HSE06 was about 2% off, and PBEsol and RPBE 3 to 4% too low. Over both H and heavier atoms, 45 isotope shifts were 4.6% off. Most of the measured lines were read in abstracts, reviews and tables, and no mode in a gap of the host's bands was among them.", "known_error": "In 95 defects in oxides, nitrides and other crystals with wide gaps, a cell of about twice this size changed local modes by 0.5% on average and 2.6% at most, but for one that relaxed otherwise. A 2×2×2 k-mesh changed those of about 120 defects by 0.2% on average and 3% at most. Harder PAW files at 950 eV changed 115 defects' modes by 0.5% on average and 7% at most. Moving every atom changed three defects' by at most 0.2%. A mode near a band's edge can count as local in one cell and not in another, and one can be missed if it's weakly localised, above all in a gap, or if it lies mostly on a displaced neighbour. Under 1,000 cm⁻¹ HSE06's values, which come from its forces, are now and then rough. ", "definitions": "A local mode here lies outside the perfect crystal's phonon bands (over 1% above their top, or in a gap and 2.5% clear of them), and has at least 30% of its kinetic energy on the light atoms and their neighbours. The defect's other atoms may have modes of their own, which are given apart, and only where they were calculated and lie over 2% above the bands. The point group is that of the atoms within about 3 Å of the defect, to 0.05 Å. Modes that it makes degenerate are given as one, at their mean, since the cell's shape and its k-points can split them, and can lower the point group too. Wavenumbers are harmonic unless they're called anharmonic, and are for each element's commonest isotope. Whether a mode shows in infrared absorption or Raman scattering isn't calculated. A light atom's force constants and own wavenumbers are with every other atom held, along its three principal axes, and aren't lines of a spectrum. Its quartiles are those of the wavenumbers among which its kinetic energy along that axis is shared once all atoms move. Inside the host's bands these are rough, since they rest mostly on the perfect crystal's force constants, and are no sharp lines. A small v is a vacancy.", "structure_in_r²SCAN": {"shape": "One P lies on a 4-fold site of Si, with 1 O at 1.56 Å and 3 N at 1.64 to 1.65 Å.", "point_group": "C1", "atoms_Å": {"P#1": "0.000 0.000 0.000", "O#2": "-1.516 -0.298 0.227", "N#3": "0.350 0.124 -1.596", "N#4": "0.847 -1.210 0.722", "N#5": "0.351 1.435 0.729"}, "largest_force_left_eV/Å": 0.005}, "electrons_in_r²SCAN": {"net_spin_μB": 0, "least_gap_within_one_spin_at_the_k_point_eV": 6.17, "energies_of_other_net_spins_above_it_unrelaxed_eV": {"2 μB": 6.14}}, "top_of_the_host's_phonon_bands_in_r²SCAN": "1209 cm⁻¹, from the force constants of a perfect cell of 160 sites. Those lack the long-range field of the longest longitudinal optical waves, which may lie higher, or in a gap. Without that field a gap among the optical bands can also close, and a mode in it then isn't listed.", "local_modes": "In r²SCAN none was found about P#1, whose motion is shared among the host's own modes, or only weakly localised.", "light_atoms_in_r²SCAN": [{"atom": "P#1", "neighbours_Å": {"O#2": 1.562, "N#3": 1.639, "N#4": 1.644, "N#5": 1.647}, "principal_axes": [{"axis": "-0.72 -0.09 0.69", "force_constant_eV/Å²": 53.1, "own_wavenumber_cm⁻¹": 683, "quartiles_cm⁻¹": [330, 680, 760]}, {"axis": "0.65 -0.44 0.62", "force_constant_eV/Å²": 49.5, "own_wavenumber_cm⁻¹": 659, "quartiles_cm⁻¹": [360, 580, 750]}, {"axis": "-0.25 -0.89 -0.37", "force_constant_eV/Å²": 48.2, "own_wavenumber_cm⁻¹": 650, "quartiles_cm⁻¹": [360, 630, 750]}]}], "own_wavenumber_of_P#1_along_its_stiffest_axis": {"by_method_cm⁻¹": {"r²SCAN": 683, "HSE06": 692, "PBEsol": 672, "RPBE": 664}, "methods'_range_as_%_of_their_mean": 4.2}, "bonds_by_method_Å": {"P#1–O#2": {"r²SCAN": 1.562, "HSE06": 1.558, "PBEsol": 1.569, "RPBE": 1.578}}, "host_crystal": {"primitive_cell_Å": ["0.0000 0.0000 4.8559", "4.4423 2.7505 0.0000", "-4.4423 2.7505 0.0000"], "supercell_matrices": {"80 sites": [[0, 2, 0], [1, -1, -2], [-2, 1, 0]]}}, "run_times": ["r²SCAN relaxation, force constants and local modes, in VASP, in the small cell (80 atoms): 552 s on 16 vCPUs (AMD EPYC).", "HSE06 relaxation and displacements, in VASP, in the small cell (80 atoms): 608 s on 32 vCPUs (Intel Xeon).", "PBEsol relaxation and displacements, in VASP, in the small cell (80 atoms): 140 s on 16 vCPUs (AMD EPYC).", "RPBE relaxation and displacements, in VASP, in the small cell (80 atoms): 325 s on 16 vCPUs (AMD EPYC).", "r²SCAN single point at another spin, in VASP, in the small cell (80 atoms): 94 s on 16 vCPUs (AMD EPYC)."]}